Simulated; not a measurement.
{"solid": "TiP", "about": "A crystal that was tested as a rival to conductors in their atomic layer deposition. It may be unstable, or no solid at these temperatures. It was relaxed from a database's structure, with no shaking. No other forms were searched, so this needn't be the lowest or the usual one.", "method": "Plane-wave PAW DFT, with no Hubbard U or spin–orbit coupling. rev-vdW-DF2 made the structures, and the other functionals are single points on those. Each energy had a search for lower electronic states, and is extrapolated to no smearing. optB88-vdW is close kin to rev-vdW-DF2, so their agreement shows little, and RPBE has no dispersion, which leaves layered and molecular crystals strained or unbound. Every functional's thermal terms come from rev-vdW-DF2's harmonic phonons (by phonopy), at a fixed volume, with no electronic, magnetic or configurational entropy. Melting, sublimation and other changes of phase are ignored.", "lab_check": "This sort of solid hasn't been checked against measurements here.", "formation_in_eV_an_atom": {"from": "solid Ti and black phosphorus", "static_energy": {"rev-vdW-DF2": -1.252, "r²SCAN+rVV10": -1.346, "optB88-vdW": -1.243, "RPBE": -1.187}, "agreement_on_that": "The methods agree on the sign, and range over 0.16 eV an atom, or 13% of their mean.", "enthalpy_at_298_K": {"rev-vdW-DF2": -1.249, "r²SCAN+rVV10": -1.343, "optB88-vdW": -1.24, "RPBE": -1.183}, "free_energy_at_200_°C": {"rev-vdW-DF2": -1.22, "r²SCAN+rVV10": -1.314, "optB88-vdW": -1.211, "RPBE": -1.155}, "free_energy_at_300_°C": {"rev-vdW-DF2": -1.214, "r²SCAN+rVV10": -1.308, "optB88-vdW": -1.205, "RPBE": -1.148}, "free_energy_at_400_°C": {"rev-vdW-DF2": -1.207, "r²SCAN+rVV10": -1.302, "optB88-vdW": -1.199, "RPBE": -1.142}}, "in_rev-vdW-DF2": {"space_group": "P6_3/mmc (194)", "volume_in_Å³_an_atom": 15.37, "shortest_distances_in_Å": {"P–Ti": 2.429, "Ti–Ti": 3.121}, "structure": {"cell": {"a_Å": 3.487, "b_Å": 3.487, "c_Å": 11.679, "alpha": 90.0, "beta": 90.0, "gamma": 120.0}, "fractional_positions": "Ti 0.3333 0.6667 0.3836; Ti 0.6667 0.3333 0.8836; Ti 0.6667 0.3333 0.6164; Ti 0.3333 0.6667 0.1164; P 0.6667 0.3333 0.2500; P 0.3333 0.6667 0.7500; P 0.0000 0.0000 0.5000; P 0.0000 0.0000 0.0000"}, "phonons": {"atoms_in_the_supercell": 56, "highest_in_cm⁻¹_with_no_LO–TO_splitting": 421, "zero_point_energy_in_eV_an_atom": 0.052, "entropy_at_298_K_in_J/K_a_mole_of_formula_units": 42.4}}, "run_times": ["rev-vdW-DF2 relaxation of a crystal (8 atoms): 7 s on 16 vCPUs (AMD EPYC).", "rev-vdW-DF2 single point, with a search for lower electronic states (8 atoms): 14 s on 16 vCPUs (AMD EPYC).", "r²SCAN+rVV10 single point, with a search for lower electronic states (8 atoms): 21 s on 16 vCPUs (AMD EPYC).", "optB88-vdW single point, with a search for lower electronic states (8 atoms): 13 s on 16 vCPUs (AMD EPYC).", "RPBE single point, with a search for lower electronic states (8 atoms): 11 s on 16 vCPUs (AMD EPYC).", "rev-vdW-DF2 forces for phonopy's finite displacements, in the DFT code (56 atoms): 79 s on 16 vCPUs (AMD EPYC)."]}